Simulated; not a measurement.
{"formula": "YCdIn", "space_group": "P6_3mc", "property": "Bader charges", "method": {"name": "r²SCAN, with Bader's analysis of the density", "program": "our DFT code", "known_error": "In our tests on over 100 crystals, our DFT code's and VASP's mean charges of an element differed by 0.01 e in the median, and by about 0.3 e at most, in perchlorates, where our DFT code's match a calculation with all the electrons."}, "notes": ["A Bader charge is not an oxidation state: in a salt it's usually smaller, and in an alloy it also counts how the atoms share the space.", "Our own script averages the atoms' charges, and gives any maximum of the density on a bond between two like atoms of a non-metal or metalloid to those atoms.", "Electrons between the atoms, as in an electride, count as an atom's unless the density has a maximum there."], "caution": "The crystal's structure or ground state is in some doubt; see the notes after the results.", "structure": {"cell": {"a": 4.819, "c": 7.463}, "sites": [["Y", "2a", 0, 0, 0], ["Cd", "2b", "1/3", "2/3", 0.2018], ["In", "2b", "1/3", "2/3", 0.7875]], "relaxed_in": "r²SCAN", "starting_structure": "a guess, made by putting other elements into another crystal's structure, and relaxing or resizing it with learned potentials"}, "values": {"mean_charges_e": {"Y": 1.57, "Cd": -0.72, "In": -0.85}, "mean_basin_volumes_Å3": {"Y": 18.2, "Cd": 26.9, "In": 30.1}}, "ground_state": {"method": "r²SCAN", "program": "our DFT code", "energy_above_hull_meV_per_atom": 0, "magnetic_order": "none"}, "notes_on_the_results": {"notes": ["The remaining notes are on the crystal's structure and ground state.", "Learned potentials relaxed some other structures of this formula and put them higher, and DFT didn't calculate them, so one may still be lower."]}, "run_times": {"this_property": ["Our DFT code, r²SCAN single point with Bader charges (6 atoms, 700 k-points): 25 s on 4 vCPUs (Intel Xeon)."]}}